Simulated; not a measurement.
{"property": "segregation of a dopant, solute or vacancy to a planar fault", "host": "IrAl", "host_structure": "B2", "fault": "antiphase boundary on (1 1 0), with a shift of 1/2[1 -1 1]", "guest": "Fe on a site of Ir", "series": ["Guests on sites of Ir at the antiphase boundary on (1 1 0), with a shift of 1/2[1 -1 1] in B2 IrAl"], "definition": "A segregation energy is that of the cell with the guest at a site, less that with it at the reference, 11.7 Å from the fault's middle. A negative one means that the fault binds the guest. As the clean fault relaxed, its two sides moved 0.7 Å sideways from the ideal structure's.", "method": "r²SCAN, with plane waves and PAW, in a fixed periodic cell of 132 sites, in which the faults lie 23 Å apart and the guest 8.5 Å from its images. The learned potential PET-MAD, which knows no charge, relaxed 15 starts, with the guest or its neighbours pushed off each site. r²SCAN relaxed every atom, from each ideal site, keeping each start's symmetry. The plane waves faded out smoothly about a cutoff of 570 eV, with Gaussian smearing of 0.2 eV, and energies are taken to zero width. It was relaxed on 3×3×1 k-points, and its energy is on 9×8×2. The DFT code's search for lower electronic states ran on each final structure, on the coarser mesh, and included magnetic ones. PBEsol and RPBE repeated the main sites as single points on r²SCAN's structures, at 390 and 390 eV. The structures were scaled by 0.999 for PBEsol and 1.013 for RPBE, which brings the pure host to that functional's own volume. There is no spin–orbit coupling, and no vibration or temperature. Neighbours are listed out to 3.16 Å, or to 1.22 times the nearest one's distance if that is more. The ideal sites, and any forms of the potential's, were relaxed both from a moment of 3 μB on the guest and from none.", "known_errors": "These segregation energies haven't been checked against measurements. Wider or longer cells, or denser k-meshes, moved the energies of ten substitutional solutes in nonmagnetic elemental metals by 0.005 eV (5%) on average, and at most by 0.02. Larger cells weren't tried in compounds. A search with three times the starts and no symmetry changed one of 13 cases drawn at random, none of them an interstitial, by over 0.01 eV. That was Ni in TiN, by 0.06, which can leave its site in several directions. A metal's expansion is an estimate, corrected by the finer mesh's stress and a guessed stiffness, and can differ by 0.05 Å from its relaxed structure's.", "doubts": ["Some of these results are doubtful; see the notes after them."], "segregation_energy_on_the_site_nearest_the_fault's_middle_eV": {"r2SCAN": 0.276, "PBEsol": 0.709, "RPBE": 0.523}, "agreement": "The methods agree on the sign. They span 0.433, or 86% of their mean size.", "lowest_site_near_the_fault": {"height_ang": 5.36, "segregation_energy_eV": {"r2SCAN": 0.273, "PBEsol": 0.247, "RPBE": 0.231}}, "sites": [{"height_ang": 1.15, "segregation_energy_eV": {"r2SCAN": 0.276, "PBEsol": 0.709, "RPBE": 0.523}, "r2SCAN": {"without_the_guest": {"neighbours_ang": "2 Al at 2.535, 1 Al at 2.554, 2 Al at 2.563, 2 Al at 2.625, 1 Ir at 2.917, 4 Ir at 2.994, 1 Ir at 3.076", "bader_charge_e": -2.39}, "neighbours_ang": "3 Al at 2.578, 2 Al at 2.630, 2 Al at 2.641, 2 Ir at 2.762, 2 Ir at 2.976, 1 Ir at 3.055, 1 Ir at 3.065", "move_off_the_site_ang": 0.2, "bader_charge_e": -0.41, "moment_muB": 2.46, "segregation_on_the_coarser_mesh_eV": 0.191}}, {"height_ang": 3.26, "segregation_energy_eV": {"r2SCAN": 0.525, "PBEsol": 0.474, "RPBE": 0.449}, "r2SCAN": {"without_the_guest": {"neighbours_ang": "2 Al at 2.547, 2 Al at 2.590, 2 Al at 2.597, 2 Al at 2.670, 1 Ir at 2.917, 1 Ir at 2.967, 3 Ir at 2.994, 1 Ir at 3.076", "bader_charge_e": -2.28}, "neighbours_ang": "2 Al at 2.482, 4 Al at 2.538, 2 Al at 2.602, 1 Ir at 2.907, 1 Ir at 2.968, 1 Ir at 2.979, 2 Ir at 2.988, 1 Ir at 3.080", "move_off_the_site_ang": 0.02, "bader_charge_e": -1.04, "moment_muB": 0.16, "segregation_on_the_coarser_mesh_eV": 0.515}}, {"height_ang": 5.36, "segregation_energy_eV": {"r2SCAN": 0.273, "PBEsol": 0.247, "RPBE": 0.231}, "r2SCAN": {"without_the_guest": {"neighbours_ang": "2 Al at 2.567, 4 Al at 2.593, 2 Al at 2.641, 1 Ir at 2.967, 1 Ir at 2.980, 4 Ir at 2.994", "bader_charge_e": -2.27}, "neighbours_ang": "2 Al at 2.498, 4 Al at 2.534, 2 Al at 2.579, 1 Ir at 2.969, 1 Ir at 2.977, 3 Ir at 2.988, 1 Ir at 2.995", "move_off_the_site_ang": 0.01, "bader_charge_e": -1.04, "segregation_on_the_coarser_mesh_eV": 0.278}}, {"height_ang": 9.58, "segregation_energy_eV": {"r2SCAN": 0.028}, "r2SCAN": {"without_the_guest": {"neighbours_ang": "4 Al at 2.590, 2 Al at 2.593, 2 Al at 2.604, 2 Ir at 2.986, 4 Ir at 2.993", "bader_charge_e": -2.31}, "neighbours_ang": "2 Al at 2.520, 4 Al at 2.533, 2 Al at 2.540, 4 Ir at 2.985, 2 Ir at 2.989", "move_off_the_site_ang": 0.0, "bader_charge_e": -1.07, "segregation_on_the_coarser_mesh_eV": 0.03}}, {"height_ang": 11.69, "role": "the reference", "stands_at_eV": 0.0, "r2SCAN": {"without_the_guest": {"neighbours_ang": "8 Al at 2.594, 2 Ir at 2.987, 4 Ir at 2.993", "bader_charge_e": -2.31}, "neighbours_ang": "8 Al at 2.531, 4 Ir at 2.986, 2 Ir at 2.989", "move_off_the_site_ang": 0.0, "bader_charge_e": -1.07}}], "relaxation_volume_at_the_reference_from_the_cell's_pressure_r2SCAN_ang3": -4.3, "clean_fault_r2SCAN": {"energy_mJ_per_m2": 576, "expansion_along_the_normal_ang": 0.19, "volume_for_each_site_ang3": 13.52}, "perfect_crystal_r2SCAN": {"space_group": "Pm-3m (221)", "unstrained_cell_to_which_the_indices_refer": {"a_ang": 2.994, "b_ang": 2.994, "c_ang": 2.994, "alpha": 90.0, "beta": 90.0, "gamma": 90.0}, "bulk_modulus_at_fixed_shape_and_sites_GPa": 250}, "structures_r2SCAN": {"about": "The atoms are those nearest the guest, in Å from it, with z along the fault's normal.", "cell_ang": [[0.0, 8.467, 0.0], [-8.981, 0.0, 0.0], [-1.497, 0.723, 23.471]], "at_a_height_of_1.15_ang": ["Fe 0.000 0.000 0.000", "Al 0.000 1.290 -2.229", "Al -1.535 -2.070 0.093", "Al 1.537 -2.069 0.092", "Al -1.485 2.168 0.067", "Al 1.487 2.169 0.066", "Al -1.488 -0.004 2.181", "Al 1.489 -0.004 2.181", "Ir -1.483 -0.857 -2.166", "Ir 1.483 -0.859 -2.168", "Ir -2.969 0.111 0.160", "Ir 2.970 0.111 0.159", "Ir 0.001 2.087 2.231", "Ir 0.001 -2.087 2.244", "Al -0.001 -2.961 -2.119", "Al 2.998 1.259 -2.126", "Al -3.000 1.259 -2.126", "Ir 0.002 -4.123 0.154", "Ir -1.497 3.338 -2.219", "Ir 1.494 3.338 -2.220", "Ir -2.991 2.112 2.268", "Ir 2.993 2.112 2.267", "Ir -2.997 -2.120 2.277", "Ir 2.999 -2.119 2.276", "Al -0.001 -0.784 -4.258", "Ir 0.001 -0.020 4.363", "Al 2.996 -2.975 -2.135", "Al -2.998 -2.975 -2.135", "Ir 1.505 1.325 -4.348", "Ir -1.507 1.324 -4.348"], "at_the_reference": ["Fe 0.000 0.000 0.000", "Al -1.462 -0.002 2.065", "Al -1.461 0.002 -2.065", "Al 1.461 -0.002 2.065", "Al 1.462 0.002 -2.065", "Al -1.461 2.069 0.000", "Al -1.461 -2.069 0.000", "Al 1.461 2.069 0.000", "Al 1.461 -2.069 0.000", "Ir 0.000 -2.113 -2.107", "Ir 0.000 2.113 2.107", "Ir 0.000 2.116 -2.107", "Ir 0.000 -2.116 2.107", "Ir 2.989 0.000 0.000", "Ir -2.989 0.000 0.000", "Ir 0.001 0.006 -4.213", "Ir -0.001 -0.006 4.213", "Ir -2.992 2.116 2.107", "Ir 2.992 -2.116 -2.107", "Ir 2.992 2.116 2.107", "Ir -2.992 -2.116 -2.107", "Ir -2.992 -2.119 2.107", "Ir 2.992 2.119 -2.107", "Ir -2.992 2.119 -2.107", "Ir 2.992 -2.119 2.107", "Ir 0.000 -4.234 0.000"]}, "notes_on_the_results": {"doubts": ["The two farthest sites differ by 0.028 eV, or 5% of the largest energy near the fault, so the reference is that uncertain.", "The guest's moment differs by over 1 μB between sites, so their energies are of unlike magnetic states."]}, "run_times": ["r²SCAN relaxation of the perfect crystal, in the DFT code (2 atoms): 17 s on 8 vCPUs (AMD EPYC).", "a search of a boundary's structures on the learned potential PET-MAD (22 atoms): 32 s on 16 vCPUs (AMD EPYC).", "r²SCAN relaxation of a fault, with single points of it and of the perfect crystal, in the DFT code (22 atoms): 722 s on 16 vCPUs (AMD EPYC).", "a search of a guest's sites and forms on the learned potential PET-MAD (132 atoms): 41 s on 16 vCPUs (AMD EPYC).", "r²SCAN runs of the wide cell without a guest, in the DFT code, 2 runs (132 atoms): 371 to 1,190 s each on 16 vCPUs (Intel Xeon, Intel Xeon 6975P-C).", "r²SCAN relaxation and single point of a guest at one site, in the DFT code, 8 runs (132 atoms): 66 to 381 s each on one H100.", "r²SCAN relaxation and single point of a guest at one site, in the DFT code (132 atoms): 1,757 s on 16 vCPUs (AMD EPYC).", "r²SCAN relaxation and single point of a guest at one site, in the DFT code (132 atoms): 4,631 s on 32 vCPUs (Intel Xeon Platinum 8488C).", "PBEsol search for the perfect crystal's volume, in the DFT code (2 atoms): 5 s on 8 vCPUs (AMD EPYC).", "PBEsol single points on r²SCAN's structures, in the DFT code, 2 runs (132 atoms): 488 to 1,299 s each on 16 vCPUs (AMD EPYC, Intel Xeon).", "PBEsol single points on r²SCAN's structures, in the DFT code, 2 runs (132 atoms): 32 to 34 s each on one H100.", "RPBE search for the perfect crystal's volume, in the DFT code (2 atoms): 6 s on 8 vCPUs (AMD EPYC).", "RPBE single points on r²SCAN's structures, in the DFT code, 2 runs (132 atoms): 627 to 754 s each on 16 vCPUs (AMD EPYC).", "RPBE single points on r²SCAN's structures, in the DFT code, 2 runs (132 atoms): 36 to 37 s each on one H100."]}